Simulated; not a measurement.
{"material": "Fm-3m TiN(100) on C2/m Zn₂V₂O₇(021)", "family": "metals on semiconductors and insulators", "design": {"substrate": "Zn2V2O7", "film": "TiN", "fit": 1}, "method": "One abrupt interface between two stoichiometric slabs in vacuum, at 0 K, with the film strained to the substrate. Indices are on the axes of each space group's standard setting. Each crystal was relaxed beforehand in r²SCAN+rVV10 in VASP. The learned potential PET-MAD ranked its faces and endings, and with D3 chose the arrangement, and but for magnetic metals and some other magnets set the film's thinning and inner displacements and each slab's far face, which DFT holds as they are. r²SCAN+rVV10 in our DFT code (PAW, 480 eV, dipole correction) relaxed up to 6 Å on each side of the interface, and the same atoms of each slab alone, for up to three pairs of endings. The values are those of the pair with the highest work of separation less the cost of its two cuts, which is the potential's less what the bare slabs gain in DFT. Band edges are those of the unstrained bulk crystals in HSE06, plus any spin–orbit shift from r²SCAN in VASP, lined up by the atoms' potentials in each slab's middle, and followed to the interface along any field there.", "check_against_measurements": {"summary": "The barriers were compared with published measurements on 249 pairs, whatever face was measured and with a pair's two barriers related by its measured gap, and were 0.45 eV off for electrons and 0.53 for holes (root mean square), with the largest misses on wide gaps. Their differences between two substrates under one metal beat predicting none, though for electrons only narrowly without the gaps of over 5 eV, but those between two metals on one substrate didn't: they were 0.44 eV off against 0.38, though 70% of those measured at 0.2 eV or more had the right sign. The works were compared with those of 62 pairs, mostly from liquid drops on ceramics or glass and then raised by 28% (the median by which the solid metals' calculated surface energies exceed their liquids' measured surface tensions), and were 0.76 J/m² too high on average, most of all on nitrides, SiC and diamond, and their differences were worse than predicting none (1.04 against 0.54 J/m²). The dipole is unchecked. Where two metals' barriers were calculated to differ by 0.65 eV or more, the measured difference was typically a third of that, so a ranking of metals is the calculation's, and may not hold in real contacts. The 25 electron barriers that were calculated at 0.6 eV or less, with 1.5 eV or more for holes, were 0.5 eV too low on average. About a fifth of the library was added after this comparison: most of its magnets, ordered alloys and semimetals, every crystal of over 24 atoms, and those with Pr, Nd or a noble gas. Eleven electron barriers with those metals, seven of them Cr's, were then 0.77 eV off, or 0.43 without Cr on BN, which was 2.2 eV too low. Three more were stopped unfinished.", "properties": {"electron barrier": {"bar": "missed, with an error in a change of substrate of 0.63 eV, against a bar of 0.40 and 1.31 for predicting no change", "least_change_taken_as_resolved": "0.65 eV"}, "hole barrier": {"bar": "missed, with an error in a change of substrate of 0.80 eV, against a bar of 0.40 and 1.71 for predicting no change", "least_change_taken_as_resolved": "0.8 eV"}}, "failed": {"a barrier's change between two metals on one substrate": "an error of 0.44 eV, against a bar of 0.40 and 0.38 for predicting no change", "work of separation": "an error in a change of 1.04 J/m², against a bar of 0.45 and 0.54 for predicting no change"}}, "known_limit": "Against measurements of liquid metals on crystals with a gap, this method's works of separation did worse than predicting no change. They are those of ideal, clean faces, and can be many times the measured ones, above all on diamond, SiC and nitrides.", "warnings": ["Nothing tests how far the two crystals would react in time, or whether this interface could be grown. Other faces, endings or oxygen contents can give very different values."], "caution": "Some of these results are doubtful; see the notes after them.", "substrate": {"formula": "Zn2V2O7", "space_group": "C2/m", "lattice_lengths_A": [6.448, 8.465, 4.968], "face": "(021)", "cells_in_the_ending": 1, "outer_planes_before_relaxing": "O, O at 1.3 Å, ZnVO at 1.7 Å, O₂ at 2.1 Å", "on_the_relaxed_bare_face": "each element's outermost atom lies at a depth of 0.0 Å for O, 1.5 Å for V and 1.8 Å for Zn", "hse06_gap_eV": 3.45, "r2scan_rvv10_gap_without_spin_orbit_coupling_eV": 2.27, "spin_orbit_coupling_included": true, "bare_ionisation_energy_eV": 8.78, "bare_electron_affinity_eV": 5.33}, "film": {"formula": "TiN", "space_group": "Fm-3m", "lattice_lengths_A": [4.233, 4.233, 4.233], "face": "(100)", "cells_in_the_ending": 1, "outer_planes_before_relaxing": "TiN, TiN at 2.1 Å", "on_the_relaxed_bare_face": "each element's outermost atom lies at a depth of 0.0 Å for N and 0.2 Å for Ti", "note": "The lattice lengths are the unstrained crystal's, and the bare levels the strained film's.", "bare_work_function_eV": 2.87}, "fit": "9 cells of TiN(100) on 2 of Zn₂V₂O₇(021), with [013] along [1-12], in 82.7 Å² and 240 atoms; the film is strained by +2.3% and +0.3% in the plane and −0.3% along its normal", "values": {"electron_barrier_eV": 0.26, "hole_barrier_eV": 3.19, "work_of_separation_J_per_m2": 1.41, "shortest_distance_across_A": 1.88, "interface_dipole_eV": -2.72}, "standard_errors": {"electron_barrier_eV": 0.2, "hole_barrier_eV": 0.2, "interface_dipole_eV": 0.2}, "definitions": {"electron_barrier_eV": "The substrate's conduction edge less the Fermi level.", "hole_barrier_eV": "The Fermi level less the substrate's valence edge.", "work_of_separation_J_per_m2": "The energy to part the interface into two relaxed slabs, with the film still strained.", "shortest_distance_across_A": "The shortest distance between an atom of the substrate and one of the film.", "interface_dipole_eV": "How far joining raises the film's levels against the substrate's, from where a common vacuum level puts them.", "standard_errors": "Rough allowances for tied endings, a field in a slab, charge in r²SCAN's bands or a semimetal's gap on the k-mesh. They aren't statistical, and leave out the method's own error."}, "search": ["the learned potential PET-MAD, with D3's dispersion, relaxed 32 placings, and has a work of separation of 1.55 J/m² for this one", "Zn₂V₂O₇ ends, before relaxing and in one cell of its face, in O, O at 1.3 Å, ZnVO at 1.7 Å, O₂ at 2.1 Å", "TiN ends, before relaxing and in one cell of its face, in TiN, TiN at 2.1 Å"], "other_endings": [], "bonding": "shortest distance across 1.88 Å (Ti–O, the film's atom first); contacts within 1.17 times their covalent radii and 0.7 Å of both atoms' shortest: Ti–O 8.5 per nm² at 1.88–2.17 Å, N–V 2.4 per nm² at 2.32–2.56 Å", "structure": {"cell_A": [[-2.021, 6.414, 0.0], [-10.875, -6.414, 0.0], [0.0, 0.0, 44.8]], "symbols": "O O Zn V O O O V Zn O O O O Zn V O O O V Zn O O O O Zn V O O O V Zn O O O O Zn V O O O V Zn O O O O Zn V O O O V Zn O O O O Zn V O O O V Zn O O O O Zn V O O O V Zn O O O O Zn V O O O V Zn O O O O Zn V O O O V Zn O O O O Zn V O O O V Zn O O O O Zn V O O O V Zn O O O O Zn V O O O V Zn O O Ti N Ti N Ti N Ti N Ti N Ti N Ti N Ti N Ti N Ti N Ti N Ti N Ti N Ti N Ti N Ti N Ti N Ti N Ti N Ti N Ti N Ti N Ti N Ti N Ti N Ti N Ti N Ti N Ti N Ti N Ti N Ti N Ti N Ti N Ti N Ti N Ti N Ti N Ti N Ti N Ti N Ti N Ti N Ti N Ti N Ti N Ti N Ti N Ti N Ti N Ti N Ti N Ti N Ti N", "substrate_atoms": 132, "positions_from_the_learned_potential_A": [[-1.4, -0.7, 6.8], [-3.53, -1.68, 8.19], [-5.3, 2.75, 8.6], [-3.59, 5.23, 8.28], [-4.77, 0.93, 8.24], [-6.23, -1.26, 8.84], [-3.49, 3.38, 8.56], [-4.7, -0.58, 8.94], [-2.25, 2.13, 9.16], [-2.02, 0.21, 9.31], [-6.85, 2.64, 9.76], [-4.38, -0.48, 10.64], [-2.48, 2.12, 11.22], [-2.49, 0.01, 11.32], [-6.72, 2.53, 11.51], [-3.2, 4.93, 11.7], [-5.0, 2.94, 11.68], [-11.18, -5.44, 12.08], [-3.37, 3.3, 12.15], [-5.58, -0.64, 12.22], [-5.38, -2.67, 12.54], [-3.61, 0.04, 13.01], [-3.22, 3.06, 13.82], [-5.78, -0.66, 14.29], [-1.2, 3.71, 14.6], [-3.48, -0.21, 14.68], [-6.45, 2.15, 14.86], [-1.8, 0.15, 15.01], [-3.61, -1.84, 15.15], [-6.57, 0.52, 15.33], [-4.43, 3.01, 15.41], [-4.28, 0.96, 15.72], [-2.4, 3.66, 16.19], [-6.45, 0.26, 17.0], [-4.58, 2.96, 17.47], [-4.43, 0.92, 17.78], [-2.28, 3.41, 17.86], [-3.22, -0.65, 18.04], [-5.03, -2.64, 18.19], [-2.4, 1.78, 18.33], [-5.37, 4.14, 18.51], [-1.2, 0.22, 18.59], [-3.07, 4.58, 18.9], [-5.63, 0.87, 19.37], [-5.25, 3.89, 20.18], [-1.23, 0.1, 20.87], [-3.4, 4.54, 20.88], [-5.35, 0.52, 20.99], [-2.28, 3.0, 21.18], [-3.67, 0.68, 21.32], [-5.88, -1.09, 21.38], [-2.12, 1.47, 21.83], [-4.84, -2.84, 21.25], [-6.27, 1.69, 21.79], [-4.4, 4.72, 23.5], [-2.34, 1.6, 23.46], [-4.84, -2.77, 23.24], [-6.51, 1.79, 23.79], [-4.49, 4.64, 25.1], [-5.18, 0.36, 23.88], [-2.69, 4.55, 25.52], [-4.86, 2.73, 25.42], [-5.37, -1.38, 24.1], [-3.7, 1.37, 24.75], [-2.63, 0.03, 25.6], [-4.51, -1.72, 25.55], [-7.85, -0.7, 6.8], [-9.98, -1.68, 8.19], [-9.72, -3.66, 8.6], [-8.02, -1.18, 8.28], [-11.22, 0.93, 8.24], [-1.8, 5.16, 8.84], [-7.92, -3.03, 8.56], [-11.14, -0.58, 8.94], [-8.7, 2.13, 9.16], [-8.47, 0.21, 9.31], [-11.27, -3.77, 9.76], [-10.83, -0.48, 10.64], [-8.93, 2.12, 11.22], [-8.94, 0.01, 11.32], [-11.15, -3.89, 11.51], [-7.63, -1.49, 11.7], [-9.43, -3.47, 11.68], [-6.75, 0.97, 12.08], [-7.79, -3.11, 12.15], [-12.02, -0.64, 12.22], [-11.83, -2.67, 12.54], [-10.06, 0.04, 13.01], [-7.65, -3.36, 13.82], [-12.23, -0.66, 14.29], [-5.63, -2.7, 14.6], [-9.93, -0.21, 14.68], [-10.88, -4.27, 14.86], [-8.25, 0.15, 15.01], [-10.06, -1.84, 15.15], [-11.0, -5.9, 15.33], [-8.85, -3.41, 15.41], [-10.72, 0.96, 15.72], [-6.83, -2.75, 16.19], [-10.88, -6.15, 17.0], [-9.0, -3.45, 17.47], [-10.87, 0.92, 17.78], [-6.71, -3.0, 17.86], [-9.67, -0.65, 18.04], [-11.48, -2.64, 18.19], [-8.85, 1.78, 18.33], [-9.8, -2.27, 18.51], [-7.65, 0.22, 18.59], [-7.5, -1.83, 18.9], [-10.06, -5.54, 19.37], [-9.67, -2.53, 20.18], [-8.28, 0.11, 20.71], [-7.81, -1.91, 20.92], [-10.16, -5.93, 21.0], [-6.72, -3.62, 21.28], [-10.6, 0.95, 21.85], [-11.92, -1.14, 21.08], [-8.91, 1.18, 21.85], [-10.85, -2.65, 21.79], [-10.95, -4.66, 22.3], [-9.02, -2.05, 22.61], [-8.35, 0.95, 23.57], [-11.69, -1.98, 23.54], [-10.5, -4.88, 24.25], [-8.57, -2.39, 24.2], [-11.61, 0.13, 25.36], [-7.04, -1.64, 24.49], [-8.56, -4.06, 24.5], [-11.75, -1.87, 25.15], [-9.64, 0.57, 25.02], [-9.64, -1.58, 25.36], [-11.43, -3.71, 25.5], [-0.65, 0.37, 37.84], [-11.48, -3.91, 38.01], [-11.48, -3.91, 35.85], [-0.65, 0.37, 35.87], [-0.65, 0.37, 33.78], [-11.48, -3.91, 33.75], [-11.48, -3.91, 31.66], [-0.65, 0.37, 31.69], [-0.63, 0.37, 29.59], [-11.48, -3.91, 29.55], [-11.48, -3.93, 27.41], [-0.64, 0.37, 27.52], [-4.86, 4.64, 37.84], [-2.8, 0.37, 38.01], [-2.8, 0.37, 35.85], [-4.86, 4.64, 35.87], [-4.86, 4.65, 33.78], [-2.8, 0.37, 33.75], [-2.8, 0.37, 31.66], [-4.86, 4.64, 31.68], [-4.86, 4.62, 29.58], [-2.79, 0.35, 29.57], [-2.75, 0.37, 27.46], [-4.82, 4.61, 27.54], [-7.05, 2.5, 37.84], [-4.99, -1.77, 38.01], [-4.99, -1.77, 35.85], [-7.05, 2.51, 35.87], [-7.06, 2.51, 33.78], [-4.99, -1.77, 33.75], [-5.0, -1.77, 31.64], [-7.06, 2.5, 31.68], [-7.04, 2.52, 29.57], [-4.99, -1.77, 29.55], [-5.0, -1.76, 27.48], [-7.07, 2.49, 27.44], [-9.24, 0.37, 37.84], [-7.18, -3.91, 38.01], [-7.18, -3.91, 35.85], [-9.25, 0.37, 35.87], [-9.25, 0.37, 33.78], [-7.18, -3.91, 33.75], [-7.19, -3.9, 31.63], [-9.25, 0.37, 31.65], [-9.28, 0.36, 29.54], [-7.18, -3.91, 29.54], [-7.18, -3.88, 27.57], [-9.23, 0.43, 27.28], [-11.44, -1.77, 37.84], [-11.39, 0.37, 38.01], [-11.4, 0.37, 35.85], [-11.44, -1.77, 35.87], [-11.44, -1.77, 33.78], [-11.39, 0.37, 33.75], [-11.39, 0.37, 31.64], [-11.43, -1.77, 31.67], [-11.43, -1.76, 29.55], [-11.4, 0.37, 29.52], [-11.46, 0.4, 27.41], [-11.46, -1.77, 27.45], [-2.75, 2.5, 37.84], [-2.71, 4.65, 38.01], [-2.71, 4.64, 35.85], [-2.75, 2.51, 35.87], [-2.76, 2.51, 33.78], [-2.71, 4.65, 33.75], [-2.71, 4.64, 31.66], [-2.75, 2.5, 31.69], [-2.76, 2.49, 29.59], [-2.71, 4.63, 29.59], [-2.71, 4.6, 27.55], [-2.76, 2.46, 27.5], [-4.95, 0.37, 37.84], [-4.9, 2.51, 38.01], [-4.9, 2.51, 35.85], [-4.95, 0.37, 35.87], [-4.95, 0.37, 33.78], [-4.9, 2.51, 33.75], [-4.91, 2.5, 31.65], [-4.95, 0.36, 31.68], [-4.94, 0.37, 29.57], [-4.91, 2.5, 29.54], [-4.93, 2.48, 27.4], [-4.97, 0.38, 27.46], [-7.14, -1.77, 37.84], [-7.09, 0.37, 38.01], [-7.1, 0.37, 35.85], [-7.14, -1.77, 35.87], [-7.14, -1.77, 33.78], [-7.1, 0.37, 33.75], [-7.1, 0.37, 31.63], [-7.14, -1.77, 31.67], [-7.16, -1.77, 29.56], [-7.11, 0.37, 29.54], [-7.09, 0.38, 27.57], [-7.14, -1.77, 27.42], [-9.33, -3.91, 37.84], [-9.29, -1.77, 38.01], [-9.29, -1.77, 35.85], [-9.33, -3.91, 35.87], [-9.33, -3.91, 33.78], [-9.29, -1.77, 33.75], [-9.29, -1.77, 31.62], [-9.33, -3.91, 31.67], [-9.35, -3.9, 29.55], [-9.3, -1.76, 29.52], [-9.27, -1.77, 27.45], [-9.32, -3.9, 27.46]], "relaxed_positions_A": [[-1.4, -0.7, 6.8], [-3.53, -1.68, 8.19], [-5.3, 2.75, 8.6], [-3.59, 5.23, 8.28], [-4.77, 0.93, 8.24], [-6.23, -1.26, 8.84], [-3.49, 3.38, 8.56], [-4.7, -0.58, 8.94], [-2.25, 2.13, 9.16], [-2.02, 0.21, 9.31], [-6.85, 2.64, 9.76], [-4.38, -0.48, 10.64], [-2.48, 2.12, 11.22], [-2.49, 0.01, 11.32], [-6.72, 2.53, 11.51], [-3.2, 4.93, 11.7], [-5.0, 2.94, 11.68], [-11.18, -5.44, 12.08], [-3.37, 3.3, 12.15], [-5.58, -0.64, 12.22], [-5.38, -2.67, 12.54], [-3.61, 0.04, 13.01], [-3.22, 3.06, 13.82], [-5.78, -0.66, 14.29], [-1.2, 3.71, 14.6], [-3.48, -0.21, 14.68], [-6.45, 2.15, 14.86], [-1.8, 0.15, 15.01], [-3.61, -1.84, 15.15], [-6.57, 0.52, 15.33], [-4.43, 3.01, 15.41], [-4.28, 0.96, 15.72], [-2.4, 3.66, 16.19], [-6.45, 0.26, 17.0], [-4.58, 2.96, 17.47], [-4.43, 0.92, 17.78], [-2.28, 3.41, 17.86], [-3.22, -0.65, 18.04], [-5.03, -2.64, 18.19], [-2.4, 1.78, 18.33], [-5.37, 4.14, 18.51], [-1.2, 0.22, 18.59], [-3.07, 4.58, 18.9], [-5.63, 0.87, 19.37], [-5.25, 3.89, 20.18], [-1.24, 0.11, 20.82], [-3.4, 4.55, 20.92], [-5.36, 0.51, 20.99], [-2.29, 2.98, 21.15], [-3.68, 0.65, 21.32], [-5.88, -1.1, 21.41], [-2.12, 1.46, 21.81], [-4.82, -2.82, 21.28], [-6.26, 1.7, 21.8], [-4.34, 4.74, 23.4], [-2.33, 1.58, 23.44], [-4.83, -2.77, 23.26], [-6.52, 1.8, 23.8], [-4.46, 4.65, 25.01], [-5.21, 0.37, 23.92], [-2.69, 4.56, 25.52], [-4.81, 2.75, 25.41], [-5.38, -1.38, 24.11], [-3.68, 1.36, 24.73], [-2.59, 0.03, 25.58], [-4.44, -1.71, 25.54], [-7.85, -0.7, 6.8], [-9.98, -1.68, 8.19], [-9.72, -3.66, 8.6], [-8.02, -1.18, 8.28], [-11.22, 0.93, 8.24], [-1.8, 5.16, 8.84], [-7.92, -3.03, 8.56], [-11.14, -0.58, 8.94], [-8.7, 2.13, 9.16], [-8.47, 0.21, 9.31], [-11.27, -3.77, 9.76], [-10.83, -0.48, 10.64], [-8.93, 2.12, 11.22], [-8.94, 0.01, 11.32], [-11.15, -3.89, 11.51], [-7.63, -1.49, 11.7], [-9.43, -3.47, 11.68], [-6.75, 0.97, 12.08], [-7.79, -3.11, 12.15], [-12.02, -0.64, 12.22], [-11.83, -2.67, 12.54], [-10.06, 0.04, 13.01], [-7.65, -3.36, 13.82], [-12.23, -0.66, 14.29], [-5.63, -2.7, 14.6], [-9.93, -0.21, 14.68], [-10.88, -4.27, 14.86], [-8.25, 0.15, 15.01], [-10.06, -1.84, 15.15], [-11.0, -5.9, 15.33], [-8.85, -3.41, 15.41], [-10.72, 0.96, 15.72], [-6.83, -2.75, 16.19], [-10.88, -6.15, 17.0], [-9.0, -3.45, 17.47], [-10.87, 0.92, 17.78], [-6.71, -3.0, 17.86], [-9.67, -0.65, 18.04], [-11.48, -2.64, 18.19], [-8.85, 1.78, 18.33], [-9.8, -2.27, 18.51], [-7.65, 0.22, 18.59], [-7.5, -1.83, 18.9], [-10.06, -5.54, 19.37], [-9.67, -2.53, 20.18], [-8.24, 0.12, 20.68], [-7.81, -1.91, 20.94], [-10.15, -5.94, 21.01], [-6.7, -3.62, 21.24], [-10.58, 0.95, 21.81], [-11.94, -1.15, 21.1], [-8.89, 1.19, 21.82], [-10.83, -2.65, 21.79], [-10.94, -4.68, 22.28], [-9.0, -2.05, 22.6], [-8.36, 0.96, 23.55], [-11.68, -2.0, 23.53], [-10.55, -4.9, 24.25], [-8.59, -2.39, 24.21], [-11.63, 0.12, 25.37], [-7.05, -1.69, 24.53], [-8.6, -4.07, 24.48], [-11.75, -1.85, 25.14], [-9.67, 0.58, 24.99], [-9.66, -1.55, 25.34], [-11.46, -3.72, 25.5], [-0.64, 0.37, 37.83], [-11.47, -3.91, 38.0], [-11.48, -3.91, 35.85], [-0.64, 0.37, 35.87], [-0.64, 0.37, 33.77], [-11.47, -3.91, 33.75], [-11.46, -3.9, 31.66], [-0.64, 0.37, 31.69], [-0.63, 0.38, 29.59], [-11.48, -3.9, 29.54], [-11.48, -3.94, 27.37], [-0.64, 0.38, 27.54], [-4.85, 4.64, 37.83], [-2.79, 0.37, 38.0], [-2.79, 0.37, 35.85], [-4.86, 4.64, 35.87], [-4.86, 4.65, 33.77], [-2.79, 0.37, 33.75], [-2.8, 0.37, 31.66], [-4.86, 4.64, 31.68], [-4.84, 4.63, 29.57], [-2.78, 0.36, 29.55], [-2.75, 0.38, 27.43], [-4.81, 4.61, 27.55], [-7.05, 2.51, 37.83], [-4.98, -1.77, 38.0], [-4.98, -1.77, 35.85], [-7.05, 2.51, 35.87], [-7.05, 2.51, 33.77], [-4.98, -1.77, 33.75], [-4.98, -1.77, 31.64], [-7.05, 2.51, 31.67], [-7.02, 2.53, 29.56], [-4.98, -1.77, 29.53], [-4.99, -1.76, 27.46], [-7.06, 2.5, 27.45], [-9.24, 0.37, 37.83], [-7.17, -3.91, 38.0], [-7.18, -3.91, 35.85], [-9.24, 0.37, 35.87], [-9.24, 0.37, 33.77], [-7.18, -3.91, 33.75], [-7.18, -3.9, 31.62], [-9.24, 0.37, 31.66], [-9.27, 0.37, 29.54], [-7.18, -3.91, 29.52], [-7.17, -3.87, 27.56], [-9.23, 0.43, 27.3], [-11.43, -1.77, 37.83], [-11.39, 0.37, 38.0], [-11.39, 0.37, 35.85], [-11.43, -1.77, 35.87], [-11.43, -1.77, 33.77], [-11.39, 0.37, 33.75], [-11.38, 0.37, 31.63], [-11.43, -1.77, 31.67], [-11.45, -1.78, 29.55], [-11.4, 0.38, 29.51], [-11.47, 0.42, 27.41], [-11.46, -1.77, 27.45], [-2.75, 2.51, 37.83], [-2.7, 4.65, 38.0], [-2.71, 4.64, 35.85], [-2.75, 2.51, 35.87], [-2.75, 2.51, 33.77], [-2.71, 4.65, 33.75], [-2.7, 4.64, 31.64], [-2.75, 2.5, 31.69], [-2.76, 2.49, 29.59], [-2.71, 4.64, 29.57], [-2.71, 4.6, 27.55], [-2.75, 2.47, 27.51], [-4.94, 0.37, 37.83], [-4.9, 2.51, 38.0], [-4.9, 2.51, 35.85], [-4.94, 0.37, 35.87], [-4.94, 0.37, 33.77], [-4.9, 2.51, 33.75], [-4.91, 2.5, 31.66], [-4.94, 0.37, 31.68], [-4.93, 0.37, 29.57], [-4.9, 2.5, 29.53], [-4.92, 2.48, 27.38], [-4.96, 0.39, 27.47], [-7.13, -1.77, 37.83], [-7.09, 0.37, 38.0], [-7.09, 0.37, 35.85], [-7.13, -1.77, 35.87], [-7.14, -1.77, 33.77], [-7.09, 0.37, 33.75], [-7.09, 0.36, 31.62], [-7.14, -1.77, 31.67], [-7.14, -1.77, 29.56], [-7.1, 0.38, 29.52], [-7.08, 0.37, 27.56], [-7.14, -1.76, 27.44], [-9.32, -3.91, 37.83], [-9.28, -1.77, 38.0], [-9.28, -1.77, 35.85], [-9.32, -3.91, 35.87], [-9.33, -3.91, 33.77], [-9.28, -1.77, 33.75], [-9.29, -1.76, 31.61], [-9.33, -3.91, 31.67], [-9.35, -3.89, 29.56], [-9.29, -1.76, 29.51], [-9.28, -1.77, 27.46], [-9.32, -3.9, 27.47]], "largest_force_eV_per_A": 0.04}, "notes_on_the_results": {"warnings": ["The Fermi level has reached r²SCAN's own conduction band, whose carriers hold it back, so the barriers are less sure. The edges are read just behind the relaxed atoms.", "The joined cell has rearranged, moving an atom of O in Zn₂V₂O₇ by 2.3 Å, and another search could end elsewhere."]}, "run_times": ["structure search with the learned potential PET-MAD and D3 (240 atoms): 920 s on 16 vCPUs (AMD EPYC).", "r²SCAN+rVV10 potentials and edges of a bulk crystal in our DFT code (11 atoms): 6 s on 16 vCPUs (AMD EPYC).", "HSE06 band edges of a bulk crystal in our DFT code (11 atoms): 8 s on 16 vCPUs (AMD EPYC).", "r²SCAN+rVV10 relaxation of a slab in our DFT code, 3 runs (108 to 240 atoms): 136 to 1,413 s each on 16 vCPUs (AMD EPYC, Intel Xeon).", "r²SCAN+rVV10 single point of a slab in our DFT code (240 atoms): 535 s on 60 vCPUs (AMD EPYC).", "r²SCAN+rVV10 single point of a slab in our DFT code, 2 runs (108 to 132 atoms): 175 to 273 s each on 16 vCPUs (AMD EPYC, Intel Xeon)."]}